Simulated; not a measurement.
{"material": "P-6m2 WC(10-10) on P-4m2 HgCdTe₂(001) [zincblende (100)]", "family": "metals on semiconductors and insulators", "design": {"substrate": "HgCdTe2", "film": "WC", "fit": 1}, "method": "One abrupt interface between two stoichiometric slabs in vacuum, at 0 K, with the film strained to the substrate. Indices are on the axes of each space group's standard setting. Each crystal was relaxed beforehand in r²SCAN+rVV10 in VASP. The learned potential PET-MAD ranked its faces and endings, and with D3 chose the arrangement, and but for magnetic metals and some other magnets set the film's thinning and inner displacements and each slab's far face, which DFT holds as they are. r²SCAN+rVV10 in our DFT code (PAW, 480 eV, dipole correction) relaxed up to 6 Å on each side of the interface, and the same atoms of each slab alone, for up to three pairs of endings. The values are those of the pair with the highest work of separation less the cost of its two cuts, which is the potential's less what the bare slabs gain in DFT. Band edges are those of the unstrained bulk crystals in HSE06, plus any spin–orbit shift from r²SCAN in VASP, lined up by the atoms' potentials in each slab's middle, and followed to the interface along any field there.", "check_against_measurements": {"summary": "The barriers were compared with published measurements on 249 pairs, whatever face was measured and with a pair's two barriers related by its measured gap, and were 0.45 eV off for electrons and 0.53 for holes (root mean square), with the largest misses on wide gaps. Their differences between two substrates under one metal beat predicting none, though for electrons only narrowly without the gaps of over 5 eV, but those between two metals on one substrate didn't: they were 0.44 eV off against 0.38, though 70% of those measured at 0.2 eV or more had the right sign. The works were compared with those of 62 pairs, mostly from liquid drops on ceramics or glass and then raised by 28% (the median by which the solid metals' calculated surface energies exceed their liquids' measured surface tensions), and were 0.76 J/m² too high on average, most of all on nitrides, SiC and diamond, and their differences were worse than predicting none (1.04 against 0.54 J/m²). The dipole is unchecked. Where two metals' barriers were calculated to differ by 0.65 eV or more, the measured difference was typically a third of that, so a ranking of metals is the calculation's, and may not hold in real contacts. The 25 electron barriers that were calculated at 0.6 eV or less, with 1.5 eV or more for holes, were 0.5 eV too low on average. About a fifth of the library was added after this comparison: most of its magnets, ordered alloys and semimetals, every crystal of over 24 atoms, and those with Pr, Nd or a noble gas. Eleven electron barriers with those metals, seven of them Cr's, were then 0.77 eV off, or 0.43 without Cr on BN, which was 2.2 eV too low. Three more were stopped unfinished.", "properties": {"electron barrier": {"bar": "missed, with an error in a change of substrate of 0.63 eV, against a bar of 0.40 and 1.31 for predicting no change", "least_change_taken_as_resolved": "0.65 eV"}, "hole barrier": {"bar": "missed, with an error in a change of substrate of 0.80 eV, against a bar of 0.40 and 1.71 for predicting no change", "least_change_taken_as_resolved": "0.8 eV"}}, "failed": {"a barrier's change between two metals on one substrate": "an error of 0.44 eV, against a bar of 0.40 and 0.38 for predicting no change", "work of separation": "an error in a change of 1.04 J/m², against a bar of 0.45 and 0.54 for predicting no change"}}, "warnings": ["Spin–orbit coupling may close or invert HgCdTe₂'s gap, which these edges don't allow for, so they may be out by a few tenths of an eV.", "Under this face, HgCdTe₂'s ordered cell has planes with unlike shares of Hg and Cd, where a random alloy's are alike. So its bare levels and the values belong to this ordering and ending, and needn't be the alloy's.", "HgCdTe₂ is a small ordered cell, which stands for a crystal whose mixed atoms are usually disordered. Its gap and band edges may differ from a random one's by a few tenths of an eV.", "Nothing tests how far the two crystals would react in time, or whether this interface could be grown. Other faces, endings or oxygen contents can give very different values."], "caution": "Some of these results are doubtful; see the notes after them.", "substrate": {"formula": "HgCdTe2", "space_group": "P-4m2", "lattice_lengths_A": [4.609, 4.609, 6.555], "face": "(001)", "cells_in_the_ending": 2, "outer_planes_before_relaxing": "Hg, Te₂ at 1.6 Å", "on_the_relaxed_bare_face": "each element's outermost atom lies at a depth of 0.0 Å for Hg, 0.1 Å for Te and 1.8 Å for Cd", "hse06_gap_eV": 0.43, "r2scan_rvv10_gap_without_spin_orbit_coupling_eV": 0.29, "spin_orbit_coupling_included": true, "bare_ionisation_energy_eV": 5.07, "bare_electron_affinity_eV": 4.64}, "film": {"formula": "WC", "space_group": "P-6m2", "lattice_lengths_A": [2.905, 2.905, 2.833], "face": "(10-10)", "cells_in_the_ending": 1, "outer_planes_before_relaxing": "C, W at 0.8 Å, C at 2.5 Å", "on_the_relaxed_bare_face": "each element's outermost atom lies at a depth of 0.0 Å for C and 0.6 Å for W", "note": "The lattice lengths are the unstrained crystal's, and the bare levels the strained film's.", "bare_work_function_eV": 5.39}, "fit": "5 cells of WC(10-10) on 2 of HgCdTe₂(001), with [2-423] along [110], in 42.5 Å² and 82 atoms; the film is strained by +2.9% and +0.3% in the plane and −1.0% along its normal", "values": {"electron_barrier_eV": 0.57, "hole_barrier_eV": -0.14, "work_of_separation_J_per_m2": 0.42, "shortest_distance_across_A": 2.35, "interface_dipole_eV": 0.18}, "standard_errors": {"electron_barrier_eV": 0.2, "hole_barrier_eV": 0.2, "interface_dipole_eV": 0.2}, "definitions": {"electron_barrier_eV": "The substrate's conduction edge less the Fermi level.", "hole_barrier_eV": "The Fermi level less the substrate's valence edge.", "work_of_separation_J_per_m2": "The energy to part the interface into two relaxed slabs, with the film still strained.", "shortest_distance_across_A": "The shortest distance between an atom of the substrate and one of the film.", "interface_dipole_eV": "How far joining raises the film's levels against the substrate's, from where a common vacuum level puts them.", "standard_errors": "Rough allowances for tied endings, a field in a slab, charge in r²SCAN's bands or a semimetal's gap on the k-mesh. They aren't statistical, and leave out the method's own error."}, "search": ["the learned potential PET-MAD, with D3's dispersion, relaxed 32 placings, and has a work of separation of 0.30 J/m² for this one", "HgCdTe₂(001) is made neutral by a partly filled outer plane, and ends, before relaxing and in 2 cells of its face, in Hg, Te₂ at 1.6 Å", "WC ends, before relaxing and in one cell of its face, in C, W at 0.8 Å, C at 2.5 Å", "HgCdTe₂'s indices are on its ordered cell's axes, and its (001) is the (100) face of its parent zincblende"], "other_endings": [], "bonding": "shortest distance across 2.35 Å (C–Hg, the film's atom first); contacts within 1.17 times their covalent radii and 0.7 Å of both atoms' shortest: C–Hg 2.4 per nm² at 2.35 Å", "structure": {"cell_A": [[4.609, 4.609, 0.0], [-4.609, 4.609, 0.0], [0.0, 0.0, 50.4]], "symbols": "Hg Te Te Cd Cd Te Te Hg Hg Te Te Cd Cd Te Te Hg Hg Te Te Cd Cd Te Te Hg Hg Te Te Cd Cd Te Te Hg W C W C W C W C W C W C W C W C W C W C W C W C W C W C W C W C W C W C W C W C W C W C W C W C W C", "substrate_atoms": 32, "positions_from_the_learned_potential_A": [[0.0, 0.0, 6.76], [0.0, 6.58, 6.87], [-0.0, 2.63, 6.88], [-2.3, 6.91, 8.57], [2.3, 6.9, 8.57], [2.32, 4.6, 10.2], [-2.32, 4.6, 10.2], [0.0, 0.0, 11.85], [0.0, 4.61, 11.85], [-0.0, 6.91, 13.49], [0.0, 2.3, 13.49], [-2.3, 6.91, 15.13], [2.3, 6.91, 15.13], [2.3, 4.61, 16.76], [-2.3, 4.61, 16.76], [0.0, 0.0, 18.4], [0.0, 4.61, 18.4], [-0.0, 6.91, 20.05], [0.0, 2.3, 20.05], [-2.3, 6.91, 21.68], [2.3, 6.91, 21.68], [2.3, 4.61, 23.31], [-2.3, 4.61, 23.31], [0.0, 0.0, 24.96], [0.0, 4.61, 24.96], [-0.02, 6.91, 26.58], [0.02, 2.31, 26.59], [2.31, 2.33, 28.27], [2.3, 6.88, 28.19], [2.55, 4.64, 29.87], [-2.58, 4.58, 29.8], [-0.05, 4.51, 30.78], [0.05, 6.44, 43.64], [-1.79, 5.52, 42.95], [-0.41, 5.06, 41.24], [-1.33, 6.9, 40.4], [0.05, 6.44, 38.74], [-1.79, 5.52, 37.91], [-0.41, 5.06, 36.24], [-1.33, 6.9, 35.45], [0.06, 6.45, 33.71], [-1.78, 5.53, 33.17], [-0.87, 3.68, 43.64], [-2.71, 2.76, 42.95], [-1.33, 2.29, 41.24], [-2.26, 4.14, 40.4], [-0.87, 3.68, 38.74], [-2.71, 2.75, 37.91], [-1.33, 2.29, 36.23], [-2.25, 4.14, 35.44], [-0.86, 3.67, 33.72], [-2.7, 2.75, 33.15], [2.82, 5.52, 43.64], [0.97, 4.6, 42.95], [2.36, 4.14, 41.24], [1.43, 5.98, 40.4], [2.82, 5.52, 38.74], [0.98, 4.6, 37.91], [2.36, 4.14, 36.24], [1.44, 5.97, 35.43], [2.83, 5.52, 33.7], [0.97, 4.59, 33.06], [1.9, 2.75, 43.64], [0.05, 1.83, 42.95], [-3.17, 5.98, 41.24], [0.51, 3.22, 40.4], [1.9, 2.75, 38.74], [0.05, 1.83, 37.91], [-3.17, 5.98, 36.24], [0.52, 3.22, 35.44], [1.91, 2.76, 33.72], [0.06, 1.83, 33.14], [-3.63, 4.6, 43.64], [-0.87, 8.29, 42.95], [0.51, 7.82, 41.24], [-0.41, 0.45, 40.4], [-3.63, 4.6, 38.74], [-0.87, 8.28, 37.91], [0.52, 7.82, 36.23], [-0.41, 0.44, 35.43], [-3.63, 4.59, 33.7], [-0.86, 8.28, 33.14]], "relaxed_positions_A": [[0.0, 0.0, 6.76], [0.0, 6.58, 6.87], [-0.0, 2.63, 6.88], [-2.3, 6.91, 8.57], [2.3, 6.9, 8.57], [2.32, 4.6, 10.2], [-2.32, 4.6, 10.2], [0.0, 0.0, 11.85], [0.0, 4.61, 11.85], [0.0, 6.91, 13.49], [0.0, 2.3, 13.49], [-2.3, 6.91, 15.13], [2.3, 6.91, 15.13], [2.3, 4.61, 16.76], [-2.3, 4.61, 16.76], [0.0, 0.0, 18.4], [0.0, 4.61, 18.4], [0.0, 6.91, 20.05], [0.0, 2.3, 20.05], [-2.3, 6.91, 21.68], [2.3, 6.91, 21.68], [2.3, 4.61, 23.31], [-2.3, 4.61, 23.31], [0.0, 0.0, 24.96], [0.0, 4.61, 24.96], [0.03, 6.9, 26.58], [0.05, 2.31, 26.59], [2.35, 2.28, 28.25], [2.34, 6.91, 28.21], [2.69, 4.61, 29.81], [-2.45, 4.58, 29.9], [0.12, 4.5, 30.81], [0.02, 6.45, 43.63], [-1.83, 5.53, 42.93], [-0.45, 5.07, 41.23], [-1.37, 6.91, 40.38], [0.02, 6.45, 38.72], [-1.83, 5.53, 37.9], [-0.44, 5.07, 36.22], [-1.37, 6.91, 35.42], [0.02, 6.46, 33.71], [-1.83, 5.55, 33.16], [-0.91, 3.68, 43.63], [-2.75, 2.76, 42.93], [-1.37, 2.3, 41.23], [-2.29, 4.14, 40.38], [-0.91, 3.68, 38.72], [-2.75, 2.76, 37.9], [-1.37, 2.3, 36.22], [-2.29, 4.14, 35.41], [-0.9, 3.68, 33.71], [-2.75, 2.76, 33.11], [2.78, 5.53, 43.63], [0.94, 4.61, 42.93], [2.32, 4.14, 41.23], [1.39, 5.99, 40.38], [2.78, 5.53, 38.72], [0.94, 4.6, 37.9], [2.32, 4.14, 36.22], [1.4, 5.99, 35.4], [2.79, 5.53, 33.68], [0.9, 4.6, 33.03], [1.86, 2.76, 43.63], [0.01, 1.84, 42.93], [-3.21, 5.99, 41.23], [0.47, 3.22, 40.38], [1.86, 2.76, 38.72], [0.02, 1.84, 37.9], [-3.21, 5.99, 36.22], [0.47, 3.22, 35.41], [1.86, 2.76, 33.71], [0.02, 1.83, 33.13], [-3.67, 4.6, 43.63], [-0.91, 8.29, 42.93], [0.48, 7.83, 41.23], [-0.45, 0.46, 40.38], [-3.67, 4.6, 38.72], [-0.9, 8.29, 37.9], [0.48, 7.83, 36.22], [-0.44, 0.46, 35.41], [-3.67, 4.6, 33.7], [-0.92, 8.29, 33.13]], "largest_force_eV_per_A": 0.07}, "notes_on_the_results": {"known_limit": "Against measurements of liquid metals on crystals with a gap, this method's works of separation did worse than predicting no change. They are those of ideal, clean faces, and can be many times the measured ones, above all on diamond, SiC and nitrides. ", "warnings": ["HgCdTe₂'s bare levels, and so the dipole, are those of its partly filled plane, and may be far from a real surface's. So may the line-up, where the crystals hardly bond.", "The Fermi level has reached r²SCAN's own valence band, whose carriers hold it back, so the barriers are less sure. The edges are read just behind the relaxed atoms.", "A negative barrier's size isn't reliable, since the edges were corrected after the charge had settled, and the k-mesh misses the band's extremum. It means that there is little or no barrier, and that the other is about the gap.", "Alone, the slab of HgCdTe₂ has rearranged, moving an atom of Hg by 1.5 Å. Its bare levels are that slab's, and the work is measured against it."]}, "run_times": ["structure search with the learned potential PET-MAD and D3 (82 atoms): 145 s on 16 vCPUs (AMD EPYC).", "r²SCAN+rVV10 potentials and edges of a bulk crystal in our DFT code (4 atoms): 4 s on 16 vCPUs (AMD EPYC).", "HSE06 band edges of a bulk crystal in our DFT code (4 atoms): 8 s on 16 vCPUs (AMD EPYC).", "r²SCAN+rVV10 relaxation of a slab in our DFT code, 3 runs (32 to 82 atoms): 73 to 325 s each on 16 vCPUs (AMD EPYC, Intel Xeon).", "r²SCAN+rVV10 single point of a slab in our DFT code, 3 runs (32 to 82 atoms): 37 to 273 s each on 16 vCPUs (Intel Xeon)."]}